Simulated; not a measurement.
{"material": "YNi4Si", "structure_type": "space group Cmmm", "space_group": "Cmmm (65)", "method": "Plane-wave PAW DFT, on a perfect, fully ordered crystal. r²SCAN, PBEsol and RPBE each relaxed it at 0 K within its space group, and searched its primitive cell for a lower electronic or magnetic state. Each keeps its own lattice. The main method is r²SCAN, whose lattice and moments any further method takes, with no such search. Spin–orbit coupling is left out unless it's named. The values are thermal means at 295 K over the interpolated bands' Fermi surface, of both spins. ρλ is the resistivity times the mean free path if every state has the same path, and at equal specularity and reflection a lower one usually means that walls and grain boundaries cost less. Its mean is that of the mean conductivity. The ballistic conductance is per area of the named plane. Sheets are counted in the double-zone scheme where the space group sticks bands together. A separate HSE06 run did search for a lower state, and the doubts give its result. These values have no lab check of their own.", "conventional_cell_by_method": {"r²SCAN": {"a_A": 5.0273, "b_A": 8.1213, "c_A": 3.9089}, "PBEsol": {"a_A": 4.9958, "b_A": 8.0854, "c_A": 3.9}, "RPBE": {"a_A": 5.1278, "b_A": 8.2578, "c_A": 3.9805}}, "primitive_cell_in_r²SCAN": {"vectors_A": [[2.5137, -4.0606, 0.0], [2.5137, 4.0606, 0.0], [0.0, 0.0, 3.9089]], "fractional_sites": [["Y", 0.0, 0.0, 0.0], ["Ni", 0.0, 0.5, 0.5], ["Ni", 0.5, 0.0, 0.5], ["Ni", 0.6583, 0.3417, 0.0], ["Ni", 0.3417, 0.6583, 0.0], ["Si", 0.5, 0.5, 0.5]]}, "doubts": ["Some of these results are doubtful; see the notes after them."], "by_method": {"r²SCAN": {"rho_lambda_1e-16_ohm_m2": {"along a": 14.9, "along b": 9.54, "along c": 10.4, "mean": 11.2}, "ballistic_conductance_1e15_S_m2": {"(001)": 0.68, "(100)": 0.581, "(010)": 0.728, "(110)": 0.611, "(101)": 0.645, "(011)": 0.717, "(111)": 0.66, "mean over all planes": 0.67}, "area_of_both_spins_per_A2": 27.3, "mean_speed_1e5_m_s": 4.47, "states_per_eV_and_atom": 0.576}, "PBEsol": {"rho_lambda_1e-16_ohm_m2": {"along a": 14.3, "along b": 9.31, "along c": 10.1, "mean": 10.8}, "ballistic_conductance_1e15_S_m2": {"(001)": 0.707, "(100)": 0.604, "(010)": 0.751, "(110)": 0.636, "(101)": 0.666, "(011)": 0.741, "(111)": 0.68, "mean over all planes": 0.692}, "area_of_both_spins_per_A2": 28.2, "mean_speed_1e5_m_s": 4.33, "states_per_eV_and_atom": 0.607}, "RPBE": {"rho_lambda_1e-16_ohm_m2": {"along a": 15.4, "along b": 9.87, "along c": 10.7, "mean": 11.6}, "ballistic_conductance_1e15_S_m2": {"(001)": 0.659, "(100)": 0.561, "(010)": 0.706, "(110)": 0.591, "(101)": 0.626, "(011)": 0.694, "(111)": 0.64, "mean over all planes": 0.648}, "area_of_both_spins_per_A2": 26.4, "mean_speed_1e5_m_s": 4.14, "states_per_eV_and_atom": 0.633}, "r²SCAN with spin–orbit coupling": {"rho_lambda_1e-16_ohm_m2": {"along a": 15.0, "along b": 9.56, "along c": 10.4, "mean": 11.2}, "ballistic_conductance_1e15_S_m2": {"(001)": 0.678, "(100)": 0.578, "(010)": 0.727, "(110)": 0.609, "(101)": 0.643, "(011)": 0.715, "(111)": 0.658, "mean over all planes": 0.668}, "area_of_both_spins_per_A2": 27.2, "mean_speed_1e5_m_s": 4.44, "states_per_eV_and_atom": 0.579}, "LAK": {"rho_lambda_1e-16_ohm_m2": {"along a": 15.2, "along b": 9.52, "along c": 10.6, "mean": 11.3}, "ballistic_conductance_1e15_S_m2": {"(001)": 0.67, "(100)": 0.573, "(010)": 0.725, "(110)": 0.605, "(101)": 0.635, "(011)": 0.71, "(111)": 0.652, "mean over all planes": 0.664}, "area_of_both_spins_per_A2": 27.0, "mean_speed_1e5_m_s": 4.41, "states_per_eV_and_atom": 0.586}, "TASK": {"rho_lambda_1e-16_ohm_m2": {"along a": 14.8, "along b": 9.6, "along c": 10.4, "mean": 11.2}, "ballistic_conductance_1e15_S_m2": {"(001)": 0.676, "(100)": 0.582, "(010)": 0.724, "(110)": 0.61, "(101)": 0.645, "(011)": 0.715, "(111)": 0.66, "mean over all planes": 0.668}, "area_of_both_spins_per_A2": 27.2, "mean_speed_1e5_m_s": 4.7, "states_per_eV_and_atom": 0.546}, "HSE06": {"rho_lambda_1e-16_ohm_m2": {"along a": 17.3, "along b": 9.76, "along c": 10.9, "mean": 11.9}, "ballistic_conductance_1e15_S_m2": {"(001)": 0.634, "(100)": 0.524, "(010)": 0.696, "(110)": 0.556, "(101)": 0.602, "(011)": 0.684, "(111)": 0.619, "mean over all planes": 0.629}, "area_of_both_spins_per_A2": 25.7, "mean_speed_1e5_m_s": 6.07, "states_per_eV_and_atom": 0.393}}, "mean_rho_lambda": {"range_across_methods_as_percent_of_their_mean": 9.5, "over_copper's_in_the_same_functional": {"r²SCAN": 1.7, "PBEsol": 1.66, "RPBE": 1.67, "r²SCAN with spin–orbit coupling": 1.71, "LAK": 1.71, "TASK": 1.71, "HSE06": 1.81}}, "sheets_in_r²SCAN_at_0_K_with_at_least_1_percent_of_the_area": [{"copies": 1, "form": "open", "percent_of_the_area": 80.0, "mean_speed_1e5_m_s": 4.61}, {"copies": 1, "form": "closed, around electrons", "percent_of_the_area": 5.3, "mean_speed_1e5_m_s": 3.6}, {"copies": 2, "form": "closed, around holes", "percent_of_the_area": 4.6, "mean_speed_1e5_m_s": 3.05}, {"copies": 1, "form": "closed, around electrons", "percent_of_the_area": 1.4, "mean_speed_1e5_m_s": 3.42}, {"copies": 4, "form": "closed, around electrons", "percent_of_the_area": 5.5, "mean_speed_1e5_m_s": 4.31}, {"copies": 2, "form": "closed, around holes", "percent_of_the_area": 2.5, "mean_speed_1e5_m_s": 4.71}], "percent_of_the_projected_states_within_0.1_eV_of_the_Fermi_level_in_r²SCAN": {"Y s": 2, "Y p": 1, "Y d": 12, "Ni s": 7, "Ni p": 5, "Ni d": 61, "Si s": 1, "Si p": 10}, "notes_on_the_results": {"doubts": ["In HSE06 the program warned of a possible lower state, with a gap or unpaired spins, though true metals can get that warning too. A search of the primitive cell found one 4.6 meV an atom lower, with moments of up to 0.29 µB. All other HSE06 values here are of the higher state. In HSE06 the lower one's mean ρλ is 13.5e-16 Ω m², or 1.13 times the higher one's. Hybrids tend to overstate metals' magnetism, and no finer mesh was tried, so the real crystal may have no such state."]}, "run_times": ["r²SCAN relaxation of the crystal, with a search for lower electronic states, in the DFT code (6 atoms): 116 s on 32 vCPUs (AMD EPYC).", "PBEsol relaxation of the crystal, with a search for lower electronic states, in the DFT code (6 atoms): 51 s on 32 vCPUs (AMD EPYC).", "RPBE relaxation of the crystal, with a search for lower electronic states, in the DFT code (6 atoms): 64 s on 32 vCPUs (AMD EPYC).", "r²SCAN Fermi surface, in the DFT code (6 atoms): 52 s on 16 vCPUs (AMD EPYC 9755).", "PBEsol Fermi surface, in the DFT code (6 atoms): 18 s on 16 vCPUs (Intel Xeon 6975P-C).", "RPBE Fermi surface, in the DFT code (6 atoms): 19 s on 16 vCPUs (Intel Xeon 6975P-C).", "r²SCAN with spin–orbit coupling Fermi surface, in the DFT code (6 atoms): 43 s on 16 vCPUs (AMD EPYC).", "LAK Fermi surface, in the DFT code (6 atoms): 28 s on 16 vCPUs (Intel Xeon 6975P-C).", "TASK Fermi surface, in the DFT code (6 atoms): 15 s on 16 vCPUs (AMD EPYC).", "HSE06 Fermi surface, in the DFT code (6 atoms): 56 s on 16 vCPUs (Intel Xeon).", "HSE06 Fermi surface after a search for lower electronic states, in the DFT code (6 atoms): 493 s on 16 vCPUs (Intel Xeon)."]}